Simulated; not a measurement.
{"formula": "Li2AgP2O7", "space_group": "C2/c", "property": "orbital make-up of the electronic states", "method": {"name": "r²SCAN, with Löwdin's projections of the states", "program": "our DFT code", "known_error": "In our tests on 61 crystals, our DFT code and VASP agreed within 0.05 eV on a centre and 1 point on a share nine times in ten, but another choice of orbitals often changes a share by 10 to 60% of itself, and typically moves a centre by 0.1 eV, or by 0.3 for an early metal's d and 0.7 for a metal's p."}, "notes": ["Our DFT code projects the states on free atoms' orbitals, made orthogonal by Löwdin's method, and our own script averages over energy, so counts and shares are approximate.", "A shell's centre is the mean energy of the middle 80% of its filled states, over all its element's atoms, and its marks are the means around their 10% and 90% points. Its count includes its share of the bonds, so a formally empty shell has one too.", "What a shell has below the lowest energy that is counted, as in the 2s bands of N, O and F, is left out, so its count can be short.", "Energies are from the valence-band top, and states are counted down to −12 eV. A shell may have gaps between its marks, so its centre is a mean and needn't be a level. Weight in a distant band can pull a mark far out, and the centre too.", "The shares of the highest filled and the lowest empty state are means over any states that are degenerate with them. Those within 0.3 eV can differ, since a flatter band nearby can outweigh that state.", "The rest of the states lies in shells that aren't named, such as most elements' outer s, or in no orbital, as between the atoms. Most metals' empty p shells aren't projected on, so their neighbours' counts and shares take in part of that weight.", "The remaining notes are on the crystal's structure and ground state.", "r²SCAN can choose the wrong magnetic order, or give one to a crystal that really has none."], "caution": "The crystal's structure or ground state is in some doubt; see the notes after the results.", "structure": {"cell": {"a": 15.496, "b": 5.063, "c": 8.835, "beta": 115.65}, "sites": [["Li", "8f", 0.1913, 0.1433, 0.0515], ["Ag", "4a", 0, 0, 0], ["P", "8f", 0.1046, 0.3711, 0.3148], ["O", "4e", 0, 0.5087, 0.25], ["O", "8f", 0.1089, 0.1555, 0.4392], ["O", "8f", 0.1105, 0.2527, 0.1596], ["O", "8f", 0.1767, 0.4132, 0.8891]], "relaxed_in": "r²SCAN", "starting_structure": "a guess, made by putting other elements into another crystal's structure, and relaxing or resizing it with learned potentials"}, "values": {"filled_shells": {"Ag 4d": {"electrons_per_atom": 9.4, "centre_eV": -3.11, "lower_mark_eV": -5.4, "upper_mark_eV": -1.4}, "P 3p": {"electrons_per_atom": 1.1, "centre_eV": -5.8, "lower_mark_eV": -9.1, "upper_mark_eV": -2.8}, "O 2p": {"electrons_per_atom": 5.1, "centre_eV": -3.52, "lower_mark_eV": -7.1, "upper_mark_eV": -1.2}}, "shares_within_0.3_eV_of_the_valence_band_top_percent": {"O 2p": 60, "Ag 4d": 34, "P 3p": 1, "the rest": 4}, "shares_within_0.3_eV_of_the_conduction_band_bottom_percent": {"Ag 4d": 48, "O 2p": 45, "P 3p": 2, "the rest": 5}, "shares_of_the_highest_filled_state_percent": {"O 2p": 62, "Ag 4d": 33, "P 3p": 1, "the rest": 4}, "shares_of_the_lowest_empty_state_percent": {"Ag 4d": 49, "O 2p": 43, "P 3p": 2, "the rest": 6}}, "ground_state": {"method": "r²SCAN", "program": "our DFT code", "energy_above_hull_meV_per_atom": 0, "magnetic_order": "antiferromagnetic"}, "notes_on_the_results": {"notes": ["The remaining notes are on the crystal's structure and ground state.", "Without a U, the gap in r²SCAN of a compound with moments on an open d shell can be several times too narrow."]}, "run_times": {"this_property": ["Our DFT code, r²SCAN single point with density of states (24 atoms, 144 k-points, 1,008-point k-mesh for the density of states, spin-polarised): 6.8 min on 16 vCPUs (Intel Xeon)."]}}